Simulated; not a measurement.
{"formula": "Ba2InSe4", "space_group": "P-1", "property": "Bader charges", "method": {"name": "r²SCAN+rVV10, with Bader's analysis of the density", "program": "our DFT code", "known_error": "In our tests on over 100 crystals, our DFT code's and VASP's mean charges of an element differed by 0.01 e in the median, and by about 0.3 e at most, in perchlorates, where our DFT code's match a calculation with all the electrons."}, "notes": ["Sites are numbered by element in the order of the structure's list, and are given only where an element's atoms differ by 0.05 e or more.", "A Bader charge is not an oxidation state: in a salt it's usually smaller, and in an alloy it also counts how the atoms share the space.", "Our own script averages the atoms' charges, and gives any maximum of the density on a bond between two like atoms of a non-metal or metalloid to those atoms.", "The remaining notes are on the crystal's structure and ground state.", "The gap in r²SCAN+rVV10 is typically 20 to 30% too narrow, by our tests."], "values": {"mean_charges_e": {"Ba": 1.47, "In": 1.1, "Se": -1.01}, "charges_of_unlike_sites_e": {"In1": 1.08, "In2": 1.13, "Se1": -0.72, "Se2": -1.09, "Se3": -0.98, "Se4": -1.13, "Se5": -1.13, "Se6": -1.23, "Se7": -1.06, "Se8": -0.72}, "mean_basin_volumes_Å3": {"Ba": 27.6, "In": 20.1, "Se": 36.4}}, "structure": {"cell": {"a": 6.481, "b": 10.433, "c": 13.506, "alpha": 104.48, "beta": 90.32, "gamma": 91.04}, "sites": [["Ba", "2i", 0.2386, 0.0791, 0.379], ["Ba", "2i", 0.2549, 0.433, 0.1101], ["Ba", "2i", 0.2554, 0.6219, 0.4769], ["Ba", "2i", 0.2583, 0.8925, 0.85], ["In", "2i", 0.1586, 0.8032, 0.1082], ["In", "2i", 0.3278, 0.206, 0.6971], ["Se", "2i", 0.0641, 0.3522, 0.312], ["Se", "2i", 0.2396, 0.3372, 0.5699], ["Se", "2i", 0.2447, 0.2198, 0.8852], ["Se", "2i", 0.2434, 0.0433, 0.1133], ["Se", "2i", 0.2467, 0.6266, 0.9466], ["Se", "2i", 0.2627, 0.9556, 0.6051], ["Se", "2i", 0.2672, 0.7455, 0.2781], ["Se", "2i", 0.4329, 0.3512, 0.3115]], "relaxed_in": "r²SCAN+rVV10", "starting_structure": "a guess, made by putting other elements into another crystal's structure, and relaxing or resizing it with learned potentials"}, "ground_state": {"method": "r²SCAN+rVV10", "program": "our DFT code", "energy_above_hull_meV_per_atom": 2, "magnetic_order": "none"}, "run_times": {"this_property": ["Our DFT code, r²SCAN+rVV10 single point with Bader charges (28 atoms, 48 k-points): 43 s on 16 vCPUs (AMD EPYC)."]}}